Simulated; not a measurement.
{"formula": "Ra3V2Se8", "space_group": "R-3m", "property": "Bader charges", "method": {"name": "r²SCAN+rVV10, with Bader's analysis of the density", "program": "our DFT code", "known_error": "In our tests on over 100 crystals, our DFT code's and VASP's mean charges of an element differed by 0.01 e in the median, and by about 0.3 e at most, in perchlorates, where our DFT code's match a calculation with all the electrons."}, "notes": ["Sites are numbered by element in the order of the structure's list, and are given only where an element's atoms differ by 0.05 e or more.", "A Bader charge is not an oxidation state: in a salt it's usually smaller, and in an alloy it also counts how the atoms share the space.", "Our own script averages the atoms' charges, and gives any maximum of the density on a bond between two like atoms of a non-metal or metalloid to those atoms.", "The values leave out spin–orbit coupling.", "The remaining notes are on the crystal's structure and ground state.", "Nearly all the compounds of Ra from which the hull is built are copies of like elements' compounds, so a missing competing phase is likelier than usual."], "caution": "The crystal's structure or ground state is in some doubt; see the notes after the results.", "structure": {"cell": {"a": 7.028, "c": 27.886}, "sites": [["Ra", "3a", 0, 0, 0], ["Ra", "6c", 0, 0, 0.2105], ["V", "6c", 0, 0, 0.4082], ["Se", "6c", 0, 0, 0.3274], ["Se", "18h", 0.1608, 0.8392, 0.1049]], "relaxed_in": "r²SCAN+rVV10", "starting_structure": "a guess, made by putting other elements into another crystal's structure, with its cell estimated from like compounds, by learned potentials and a fit to DFT's volumes"}, "values": {"mean_charges_e": {"Ra": 1.54, "V": 1.45, "Se": -0.94}, "charges_of_unlike_sites_e": {"Ra1": 1.58, "Ra2": 1.52}, "mean_basin_volumes_Å3": {"Ra": 31.6, "V": 10.6, "Se": 35.2}}, "ground_state": {"method": "r²SCAN+rVV10", "program": "our DFT code", "energy_above_hull_meV_per_atom": 4, "magnetic_order": "none"}, "notes_on_the_results": {"notes": ["The remaining notes are on the crystal's structure and ground state.", "At its size, the gap in r²SCAN+rVV10 is typically 20 to 40% too narrow, by our tests, and can be under half the real one."]}, "run_times": {"this_property": ["Our DFT code, r²SCAN+rVV10 single point with Bader charges (13 atoms, 108 k-points): 59 s on 4 vCPUs (Intel Xeon)."]}}